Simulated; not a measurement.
{"formula": "LaNi3Ga2", "space_group": "P6/mmm", "property": "orbital make-up of the electronic states", "method": {"name": "r²SCAN, with Löwdin's projections of the states", "program": "our DFT code", "known_error": "In our tests on 61 crystals, our DFT code and VASP agreed within 0.05 eV on a centre and 1 point on a share nine times in ten, but another choice of orbitals often changes a share by 10 to 60% of itself, and typically moves a centre by 0.1 eV, or by 0.3 for an early metal's d and 0.7 for a metal's p."}, "notes": ["Our DFT code projects the states on free atoms' orbitals, made orthogonal by Löwdin's method, and our own script averages over energy, so counts and shares are approximate.", "A shell's centre is the mean energy of the middle 80% of its filled states, over all its element's atoms, and its marks are the means around their 10% and 90% points. Its count includes its share of the bonds, so a formally empty shell has one too.", "Energies are from the Fermi level, and states are counted down to −12 eV, or −17 for La 5d, Ga 4s and Ga 4p. A shell may have gaps between its marks, so its centre is a mean and needn't be a level. Weight in a distant band can pull a mark far out, and the centre too.", "Densities of states are of both spins, and are converged to about 5%, except beside narrow peaks and in dips. Those at the Fermi level are averaged over about 0.1 eV, so beside a steep edge they take in its tail.", "The rest of the states lies in shells that aren't named, such as most elements' outer s, or in no orbital, as between the atoms. Most metals' empty p shells aren't projected on, so their neighbours' counts and shares take in part of that weight.", "The d shell of La is wide enough to take in part of the neighbours' states, so its weight in the filled states and at the Fermi level can be too high.", "The f shell of La is empty in the free atom, so its count is mixed in from other states, and its weight in the filled states and at the Fermi level depends much on the projection."], "structure": {"cell": {"a": 9.071, "c": 3.922}, "sites": [["La", "1a", 0, 0, 0], ["La", "2d", "1/3", "2/3", 0.5], ["Ni", "3f", 0.5, 0, 0], ["Ni", "6l", 0.1779, 0.3558, 0], ["Ga", "6k", 0.3166, 0, 0.5]], "relaxed_in": "r²SCAN", "starting_structure": "a guess, made by putting other elements into another crystal's structure, and relaxing or resizing it with learned potentials"}, "values": {"filled_shells": {"La 5d": {"electrons_per_atom": 2.3, "centre_eV": -3.18, "lower_mark_eV": -7.3, "upper_mark_eV": -0.7}, "La 4f": {"electrons_per_atom": 0.2, "centre_eV": -2.12, "lower_mark_eV": -4.3, "upper_mark_eV": -0.5}, "Ni 3d": {"electrons_per_atom": 8.9, "centre_eV": -2.17, "lower_mark_eV": -3.4, "upper_mark_eV": -1.1}, "Ga 4s": {"electrons_per_atom": 1.2, "centre_eV": -7.23, "lower_mark_eV": -9.2, "upper_mark_eV": -3.2}, "Ga 4p": {"electrons_per_atom": 2.3, "centre_eV": -3.48, "lower_mark_eV": -6.9, "upper_mark_eV": -0.8}}, "states_at_the_fermi_level_per_eV_per_atom": 0.54, "mean_states_per_eV_per_atom_in_ranges_from_the_fermi_level": {"−1.5 to 0 eV": 0.91, "−0.3 to 0 eV": 0.41, "0 to 0.3 eV": 0.72, "0 to 1.5 eV": 0.61}, "shares_at_the_fermi_level_percent": {"Ni 3d": 41, "La 5d": 20, "Ga 4p": 19, "Ga 4s": 2, "La 4f": 2, "the rest": 16}, "states_at_the_fermi_level_per_eV_per_atom_of_its_element": {"La 5d": 0.66, "La 4f": 0.064, "Ni 3d": 0.45, "Ga 4s": 0.034, "Ga 4p": 0.31}}, "ground_state": {"method": "r²SCAN", "program": "our DFT code", "energy_above_hull_meV_per_atom": 7, "magnetic_order": "none"}, "notes_on_the_results": {"notes": ["Within 1.5 eV of the Fermi level the density of states, per eV and atom and averaged over about 0.1 eV, is highest (2.60) at −1.40 eV. Within 1.5 eV of the Fermi level it is lowest (0.20) at +0.95 eV."]}, "run_times": {"this_property": ["Our DFT code, r²SCAN single point with density of states (18 atoms, 225 k-points, 1,377-point k-mesh for the density of states): 37 s on 16 vCPUs (AMD EPYC)."]}}